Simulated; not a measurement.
{"material": "Pm-3m VIr₃(110) on Fd-3m La₂Hf₂O₇(110)", "family": "metals on semiconductors and insulators", "design": {"substrate": "La2Hf2O7", "film": "VIr3", "fit": 1}, "method": "One abrupt interface between two stoichiometric slabs in vacuum, at 0 K, with the film strained to the substrate. Indices are on the axes of each space group's standard setting. Each crystal was relaxed beforehand in r²SCAN+rVV10 in VASP. The learned potential PET-MAD ranked its faces and endings, and with D3 chose the arrangement, and but for magnetic metals and some other magnets set the film's thinning and inner displacements and each slab's far face, which DFT holds as they are. r²SCAN+rVV10 in our DFT code (PAW, 480 eV, dipole correction) relaxed up to 6 Å on each side of the interface, and the same atoms of each slab alone, for up to three pairs of endings. The values are those of the pair with the highest work of separation less the cost of its two cuts, which is the potential's less what the bare slabs gain in DFT. Band edges are those of the unstrained bulk crystals in HSE06, plus any spin–orbit shift from r²SCAN in VASP, lined up by the atoms' potentials in each slab's middle, and followed to the interface along any field there.", "check_against_measurements": {"summary": "The barriers were compared with published measurements on 249 pairs, whatever face was measured and with a pair's two barriers related by its measured gap, and were 0.45 eV off for electrons and 0.53 for holes (root mean square), with the largest misses on wide gaps. Their differences between two substrates under one metal beat predicting none, though for electrons only narrowly without the gaps of over 5 eV, but those between two metals on one substrate didn't: they were 0.44 eV off against 0.38, though 70% of those measured at 0.2 eV or more had the right sign. The works were compared with those of 62 pairs, mostly from liquid drops on ceramics or glass and then raised by 28% (the median by which the solid metals' calculated surface energies exceed their liquids' measured surface tensions), and were 0.76 J/m² too high on average, most of all on nitrides, SiC and diamond, and their differences were worse than predicting none (1.04 against 0.54 J/m²). The dipole is unchecked. Where two metals' barriers were calculated to differ by 0.65 eV or more, the measured difference was typically a third of that, so a ranking of metals is the calculation's, and may not hold in real contacts. The 25 electron barriers that were calculated at 0.6 eV or less, with 1.5 eV or more for holes, were 0.5 eV too low on average. About a fifth of the library was added after this comparison: most of its magnets, ordered alloys and semimetals, every crystal of over 24 atoms, and those with Pr, Nd or a noble gas. Eleven electron barriers with those metals, seven of them Cr's, were then 0.77 eV off, or 0.43 without Cr on BN, which was 2.2 eV too low. Three more were stopped unfinished.", "properties": {"electron barrier": {"bar": "missed, with an error in a change of substrate of 0.63 eV, against a bar of 0.40 and 1.31 for predicting no change", "least_change_taken_as_resolved": "0.65 eV"}, "hole barrier": {"bar": "missed, with an error in a change of substrate of 0.80 eV, against a bar of 0.40 and 1.71 for predicting no change", "least_change_taken_as_resolved": "0.8 eV"}}, "failed": {"a barrier's change between two metals on one substrate": "an error of 0.44 eV, against a bar of 0.40 and 0.38 for predicting no change", "work of separation": "an error in a change of 1.04 J/m², against a bar of 0.45 and 0.54 for predicting no change"}}, "known_limit": "Against measurements of liquid metals on crystals with a gap, this method's works of separation did worse than predicting no change. They are those of ideal, clean faces, and can be many times the measured ones, above all on diamond, SiC and nitrides. Our DFT code often warns that a k-mesh, which is shifted off Γ, lacks the crystal's symmetry. For 107 bulk crystals with that warning, the HSE06 gaps were within 0.1 eV of VASP's. Its effect on the slabs is untested.", "warnings": ["Nothing tests how far the two crystals would react in time, or whether this interface could be grown. Other faces, endings or oxygen contents can give very different values."], "caution": "Some of these results are doubtful; see the notes after them.", "substrate": {"formula": "La2Hf2O7", "space_group": "Fd-3m", "lattice_lengths_A": [10.736, 10.736, 10.736], "face": "(110)", "cells_in_the_ending": 1, "outer_planes_before_relaxing": "O₂, LaHf at 0.3 Å, O₂ at 0.7 Å, La₂Hf₂O₆ at 2.2 Å (the cut goes through a plane of O₄, and leaves it partly filled, with O₂)", "on_the_relaxed_bare_face": "each element's outermost atom lies at a depth of 0.0 Å for O, 0.2 Å for La and 0.3 Å for Hf", "hse06_gap_eV": 5.9, "r2scan_rvv10_gap_without_spin_orbit_coupling_eV": 4.76, "spin_orbit_coupling_included": true, "bare_ionisation_energy_eV": 6.66, "bare_electron_affinity_eV": 0.76}, "film": {"formula": "VIr3", "space_group": "Pm-3m", "lattice_lengths_A": [3.8, 3.8, 3.8], "face": "(110)", "cells_in_the_ending": 1, "outer_planes_before_relaxing": "VIr, Ir₂ at 1.3 Å, VIr at 2.7 Å", "on_the_relaxed_bare_face": "each element's outermost atom lies at a depth of 0.0 Å for Ir and 0.1 Å for V", "note": "The lattice lengths are the unstrained crystal's, and the bare levels the strained film's.", "bare_work_function_eV": 4.34}, "fit": "4 cells of VIr₃(110) on 1 of La₂Hf₂O₇(110), with [001] along [1-10], in 81.5 Å² and 190 atoms; the film is strained by −0.1% and −0.1% in the plane and +0.2% along its normal", "values": {"electron_barrier_eV": 2.18, "hole_barrier_eV": 3.72, "work_of_separation_J_per_m2": 1.59, "shortest_distance_across_A": 1.78, "interface_dipole_eV": 1.4}, "standard_errors": {}, "definitions": {"electron_barrier_eV": "The substrate's conduction edge less the Fermi level.", "hole_barrier_eV": "The Fermi level less the substrate's valence edge.", "work_of_separation_J_per_m2": "The energy to part the interface into two relaxed slabs, with the film still strained.", "shortest_distance_across_A": "The shortest distance between an atom of the substrate and one of the film.", "interface_dipole_eV": "How far joining raises the film's levels against the substrate's, from where a common vacuum level puts them."}, "search": ["the learned potential PET-MAD, with D3's dispersion, relaxed 32 placings of 2 pairs of endings, and has a work of separation of 1.60 J/m² for this one", "La₂Hf₂O₇ ends, before relaxing and in one cell of its face, in O₂, LaHf at 0.3 Å, O₂ at 0.7 Å, La₂Hf₂O₆ at 2.2 Å (the cut goes through a plane of O₄, and leaves it partly filled, with O₂)", "VIr₃ ends, before relaxing and in one cell of its face, in VIr, Ir₂ at 1.3 Å, VIr at 2.7 Å"], "other_endings": ["in the same DFT with VIr₃ ending in Ir₂, VIr at 1.3 Å, Ir₂ at 2.7 Å, which ranks 0.18 J/m² behind: electron barrier 2.45 eV, hole barrier 3.46 eV, dipole +1.51 eV and work of separation 1.41 J/m², with a bare work function of 4.72 eV for VIr₃ and Ir–O nearest across (its joined cell's furthest atom, of O, moved 0.38 Å)"], "bonding": "shortest distance across 1.78 Å (V–O, the film's atom first); contacts within 1.17 times their covalent radii and 0.7 Å of both atoms' shortest: V–O 2.5 per nm² at 1.78 Å, Ir–La 3.7 per nm² at 3.02–3.26 Å, Ir–Hf 3.7 per nm² at 3.04–3.10 Å", "structure": {"cell_A": [[7.592, 0.0, 0.0], [0.0, 10.736, 0.0], [0.0, 0.0, 46.08]], "symbols": "O O La Hf O O La La Hf Hf O O O O O O O O O O La La Hf Hf O O O O La La Hf Hf O O O O O O O O O O La La Hf Hf O O O O La La Hf Hf O O O O O O O O O O La La Hf Hf O O O O La La Hf Hf O O O O O O O O O O La La Hf Hf O O O O La La Hf Hf O O O O O O O O La Hf O O Ir Ir V Ir Ir Ir V Ir Ir Ir V Ir Ir Ir V Ir Ir Ir V Ir Ir Ir V Ir Ir Ir V Ir Ir Ir V Ir Ir Ir V Ir Ir Ir V Ir Ir Ir V Ir Ir Ir V Ir Ir Ir V Ir Ir Ir V Ir Ir Ir V Ir Ir Ir V Ir Ir Ir V Ir Ir Ir V Ir Ir Ir V Ir Ir Ir V Ir", "substrate_atoms": 110, "positions_from_the_learned_potential_A": [[5.9, 8.11, 6.55], [1.69, 8.11, 6.55], [3.79, 9.57, 6.76], [7.59, 9.23, 6.89], [1.48, 0.01, 7.11], [6.12, 0.01, 7.11], [1.92, 6.7, 8.52], [5.67, 6.7, 8.52], [1.8, 1.2, 8.71], [5.79, 1.2, 8.71], [3.79, 8.3, 8.57], [0.0, 5.51, 8.66], [0.0, 2.12, 8.64], [3.8, 0.72, 8.38], [0.0, 8.55, 8.7], [3.8, 5.18, 8.63], [1.58, 10.7, 10.21], [2.26, 2.7, 10.07], [5.34, 2.7, 10.07], [6.01, 10.7, 10.21], [7.59, 4.04, 10.37], [3.8, 9.26, 10.61], [7.59, 9.32, 10.6], [3.79, 4.1, 10.4], [6.01, 8.07, 10.88], [5.35, 5.36, 10.9], [2.24, 5.36, 10.9], [1.58, 8.07, 10.89], [5.69, 1.34, 12.42], [1.9, 1.34, 12.42], [5.69, 6.71, 12.42], [1.9, 6.71, 12.42], [7.59, 2.68, 12.42], [3.8, 10.74, 12.42], [3.8, 7.57, 12.42], [0.0, 5.85, 12.42], [3.8, 3.16, 12.42], [0.0, 10.26, 12.42], [5.35, 5.37, 13.98], [6.03, 8.05, 13.98], [1.56, 8.05, 13.98], [2.24, 5.37, 13.98], [3.8, 9.39, 14.32], [0.0, 4.03, 14.32], [3.8, 4.03, 14.32], [0.0, 9.39, 14.32], [2.24, 2.68, 14.66], [1.56, 10.74, 14.66], [6.03, 10.74, 14.66], [5.35, 2.68, 14.66], [1.9, 6.71, 16.22], [5.69, 6.71, 16.22], [1.9, 1.34, 16.22], [5.69, 1.34, 16.22], [3.8, 8.05, 16.22], [0.0, 5.37, 16.22], [0.0, 2.2, 16.22], [3.8, 0.48, 16.22], [0.0, 8.53, 16.22], [3.8, 4.89, 16.22], [1.56, 0.0, 17.77], [2.24, 2.68, 17.77], [5.35, 2.68, 17.77], [6.03, 0.0, 17.77], [0.0, 4.03, 18.11], [3.8, 9.39, 18.11], [0.0, 9.39, 18.11], [3.8, 4.03, 18.11], [6.03, 8.05, 18.45], [5.35, 5.37, 18.45], [2.24, 5.37, 18.45], [1.56, 8.05, 18.45], [5.66, 1.41, 19.96], [1.91, 1.38, 19.96], [5.71, 6.67, 19.99], [1.88, 6.67, 19.99], [7.59, 2.7, 20.03], [3.79, 0.01, 20.01], [3.8, 7.56, 20.0], [0.0, 5.85, 19.98], [3.8, 3.18, 20.03], [0.01, 10.25, 20.04], [5.36, 5.36, 21.54], [6.04, 8.04, 21.56], [1.55, 8.04, 21.56], [2.24, 5.36, 21.54], [3.8, 9.2, 21.77], [0.0, 4.08, 22.01], [3.8, 4.1, 22.01], [0.0, 9.31, 21.9], [2.22, 2.73, 22.28], [1.63, 10.7, 22.25], [5.96, 10.7, 22.25], [5.38, 2.73, 22.28], [1.95, 6.62, 23.94], [5.65, 6.63, 23.93], [1.82, 1.31, 23.65], [5.78, 1.3, 23.66], [3.8, 8.2, 23.8], [0.0, 5.51, 23.75], [0.0, 2.19, 23.81], [3.8, 1.04, 24.12], [7.59, 8.63, 23.85], [3.8, 5.11, 23.79], [1.48, 0.06, 25.29], [6.11, 0.07, 25.3], [3.8, 9.79, 25.58], [0.0, 9.46, 25.7], [5.85, 8.11, 25.88], [1.74, 8.11, 25.88], [3.8, 3.88, 39.53], [3.8, 6.66, 39.53], [1.9, 7.95, 38.41], [1.9, 5.27, 38.26], [3.8, 6.61, 36.93], [3.8, 3.93, 36.93], [1.9, 5.27, 35.64], [1.9, 7.96, 35.59], [3.8, 3.93, 34.26], [3.8, 6.61, 34.27], [1.9, 7.95, 32.92], [1.9, 5.27, 32.92], [3.8, 6.61, 31.55], [3.8, 3.93, 31.57], [1.91, 5.27, 30.28], [1.9, 7.96, 30.25], [3.8, 3.91, 28.82], [3.8, 6.61, 28.78], [1.89, 7.8, 27.64], [1.9, 5.21, 27.68], [3.8, 9.25, 39.53], [3.8, 1.29, 39.53], [1.9, 2.59, 38.41], [1.9, 10.64, 38.26], [3.8, 1.24, 36.93], [3.8, 9.3, 36.93], [1.9, 10.64, 35.64], [1.9, 2.59, 35.59], [3.8, 9.3, 34.26], [3.8, 1.24, 34.27], [1.9, 2.58, 32.92], [1.9, 10.64, 32.92], [3.8, 1.24, 31.57], [3.8, 9.29, 31.55], [1.91, 10.6, 30.22], [1.9, 2.59, 30.25], [3.8, 9.28, 28.77], [3.8, 1.26, 28.86], [1.9, 2.6, 27.8], [1.89, 0.03, 27.66], [0.01, 3.88, 39.53], [0.01, 6.66, 39.53], [5.7, 7.95, 38.41], [5.7, 5.27, 38.26], [0.0, 6.61, 36.93], [0.0, 3.93, 36.93], [5.7, 5.27, 35.64], [5.7, 7.96, 35.59], [0.0, 3.93, 34.26], [0.0, 6.61, 34.27], [5.7, 7.95, 32.92], [5.7, 5.27, 32.92], [0.0, 6.61, 31.56], [0.0, 3.93, 31.58], [5.7, 5.28, 30.28], [5.7, 7.96, 30.25], [0.0, 3.91, 28.82], [0.0, 6.59, 28.82], [5.71, 7.79, 27.64], [5.7, 5.21, 27.68], [0.01, 9.25, 39.53], [0.01, 1.29, 39.53], [5.7, 2.59, 38.41], [5.7, 10.64, 38.26], [0.0, 1.24, 36.93], [0.0, 9.3, 36.93], [5.7, 10.64, 35.64], [5.7, 2.59, 35.59], [0.0, 9.3, 34.26], [0.0, 1.24, 34.27], [5.7, 2.58, 32.92], [5.7, 10.64, 32.92], [0.0, 1.24, 31.58], [0.0, 9.3, 31.54], [5.7, 10.6, 30.22], [5.7, 2.59, 30.25], [0.0, 9.25, 28.71], [0.0, 1.26, 28.89], [5.7, 2.59, 27.8], [5.7, 0.04, 27.65]], "relaxed_positions_A": [[5.9, 8.11, 6.55], [1.69, 8.11, 6.55], [3.79, 9.57, 6.76], [7.59, 9.23, 6.89], [1.48, 0.01, 7.11], [6.12, 0.01, 7.11], [1.92, 6.7, 8.52], [5.67, 6.7, 8.52], [1.8, 1.2, 8.71], [5.79, 1.2, 8.71], [3.79, 8.3, 8.57], [0.0, 5.51, 8.66], [0.0, 2.12, 8.64], [3.8, 0.72, 8.38], [0.0, 8.55, 8.7], [3.8, 5.18, 8.63], [1.58, 10.7, 10.21], [2.26, 2.7, 10.07], [5.34, 2.7, 10.07], [6.01, 10.7, 10.21], [7.59, 4.04, 10.37], [3.8, 9.26, 10.61], [7.59, 9.32, 10.6], [3.79, 4.1, 10.4], [6.01, 8.07, 10.88], [5.35, 5.36, 10.9], [2.24, 5.36, 10.9], [1.58, 8.07, 10.89], [5.69, 1.34, 12.42], [1.9, 1.34, 12.42], [5.69, 6.71, 12.42], [1.9, 6.71, 12.42], [7.59, 2.68, 12.42], [3.8, 10.74, 12.42], [3.8, 7.57, 12.42], [0.0, 5.85, 12.42], [3.8, 3.16, 12.42], [0.0, 10.26, 12.42], [5.35, 5.37, 13.98], [6.03, 8.05, 13.98], [1.56, 8.05, 13.98], [2.24, 5.37, 13.98], [3.8, 9.39, 14.32], [0.0, 4.03, 14.32], [3.8, 4.03, 14.32], [0.0, 9.39, 14.32], [2.24, 2.68, 14.66], [1.56, 10.74, 14.66], [6.03, 10.74, 14.66], [5.35, 2.68, 14.66], [1.9, 6.71, 16.22], [5.69, 6.71, 16.22], [1.9, 1.34, 16.22], [5.69, 1.34, 16.22], [3.8, 8.05, 16.22], [0.0, 5.37, 16.22], [0.0, 2.2, 16.22], [3.8, 0.48, 16.22], [0.0, 8.53, 16.22], [3.8, 4.89, 16.22], [1.56, 0.0, 17.77], [2.24, 2.68, 17.77], [5.35, 2.68, 17.77], [6.03, 0.0, 17.77], [0.0, 4.03, 18.11], [3.8, 9.39, 18.11], [0.0, 9.39, 18.11], [3.8, 4.03, 18.11], [6.03, 8.05, 18.45], [5.35, 5.37, 18.45], [2.24, 5.37, 18.45], [1.56, 8.05, 18.45], [5.67, 1.4, 19.99], [1.92, 1.4, 19.99], [5.71, 6.67, 20.0], [1.88, 6.67, 20.0], [7.59, 2.7, 20.03], [3.8, 0.01, 20.0], [3.8, 7.56, 20.0], [0.0, 5.86, 19.98], [3.8, 3.18, 20.02], [0.0, 10.24, 20.04], [5.36, 5.36, 21.54], [6.05, 8.04, 21.56], [1.55, 8.04, 21.56], [2.24, 5.36, 21.54], [3.79, 9.22, 21.79], [0.0, 4.06, 22.03], [3.8, 4.1, 22.02], [0.0, 9.32, 21.92], [2.22, 2.72, 22.26], [1.63, 10.71, 22.25], [5.97, 10.71, 22.25], [5.38, 2.72, 22.26], [1.94, 6.66, 23.88], [5.66, 6.66, 23.88], [1.82, 1.3, 23.67], [5.78, 1.3, 23.67], [3.8, 8.23, 23.81], [0.0, 5.51, 23.74], [0.0, 2.18, 23.81], [3.8, 1.06, 24.12], [7.59, 8.58, 23.85], [3.8, 5.13, 23.78], [1.47, 0.0, 25.24], [6.12, 0.0, 25.23], [3.8, 9.8, 25.62], [0.0, 9.43, 25.72], [5.86, 8.04, 25.92], [1.74, 8.04, 25.92], [3.8, 3.85, 39.6], [3.8, 6.63, 39.6], [1.9, 7.93, 38.47], [1.9, 5.24, 38.33], [3.8, 6.58, 36.99], [3.8, 3.9, 37.0], [1.9, 5.24, 35.71], [1.9, 7.93, 35.65], [3.8, 3.9, 34.33], [3.8, 6.58, 34.33], [1.9, 7.92, 32.98], [1.9, 5.24, 32.98], [3.8, 6.58, 31.62], [3.8, 3.91, 31.64], [1.9, 5.25, 30.34], [1.9, 7.93, 30.32], [3.8, 3.89, 28.88], [3.8, 6.6, 28.84], [1.88, 7.84, 27.68], [1.9, 5.18, 27.75], [3.8, 9.22, 39.6], [3.8, 1.26, 39.6], [1.9, 2.56, 38.47], [1.9, 10.61, 38.33], [3.8, 1.21, 36.99], [3.8, 9.27, 37.0], [1.9, 10.61, 35.71], [1.9, 2.56, 35.65], [3.8, 9.27, 34.33], [3.8, 1.21, 34.33], [1.9, 2.56, 32.98], [1.9, 10.61, 32.98], [3.8, 1.21, 31.64], [3.8, 9.27, 31.62], [1.91, 10.58, 30.27], [1.9, 2.57, 30.32], [3.8, 9.24, 28.84], [3.8, 1.24, 28.88], [1.9, 2.55, 27.88], [1.86, -0.03, 27.75], [0.0, 3.85, 39.6], [0.01, 6.63, 39.6], [5.7, 7.93, 38.47], [5.7, 5.24, 38.33], [0.0, 6.58, 36.99], [0.0, 3.9, 37.0], [5.7, 5.24, 35.71], [5.7, 7.93, 35.65], [0.0, 3.9, 34.33], [0.0, 6.58, 34.33], [5.7, 7.92, 32.98], [5.7, 5.24, 32.98], [0.0, 6.58, 31.63], [0.0, 3.9, 31.65], [5.69, 5.25, 30.34], [5.69, 7.93, 30.32], [0.0, 3.89, 28.88], [0.0, 6.58, 28.87], [5.71, 7.84, 27.68], [5.7, 5.18, 27.75], [0.0, 9.22, 39.6], [0.01, 1.26, 39.6], [5.7, 2.56, 38.47], [5.7, 10.61, 38.33], [0.0, 1.21, 36.99], [0.0, 9.27, 37.0], [5.7, 10.61, 35.71], [5.7, 2.56, 35.65], [0.0, 9.27, 34.33], [0.0, 1.21, 34.33], [5.7, 2.56, 32.98], [5.7, 10.61, 32.98], [0.0, 1.22, 31.65], [0.0, 9.27, 31.6], [5.68, 10.58, 30.27], [5.69, 2.57, 30.32], [0.0, 9.2, 28.81], [0.0, 1.26, 28.94], [5.7, 2.55, 27.88], [5.73, -0.03, 27.75]], "largest_force_eV_per_A": 0.028}, "notes_on_the_results": {"warnings": ["La₂Hf₂O₇'s bare levels, and so the dipole, are those of its partly filled plane, and may be far from a real surface's. So may the line-up, where the crystals hardly bond."]}, "run_times": ["structure search with the learned potential PET-MAD and D3 (190 atoms): 392 s on 16 vCPUs (AMD EPYC).", "r²SCAN+rVV10 potentials and edges of a bulk crystal in our DFT code (22 atoms): 9 s on 16 vCPUs (AMD EPYC).", "HSE06 band edges of a bulk crystal in our DFT code (22 atoms): 20 s on 60 vCPUs (AMD EPYC).", "r²SCAN+rVV10 relaxation of a slab in our DFT code, 5 runs (80 to 190 atoms): 53 to 1,220 s each on 16 vCPUs (Intel Xeon).", "r²SCAN+rVV10 single point of a slab in our DFT code, 2 runs (190 atoms): 359 to 386 s each on 60 vCPUs (AMD EPYC, Intel Xeon).", "r²SCAN+rVV10 single point of a slab in our DFT code, 3 runs (80 to 110 atoms): 62 to 144 s each on 16 vCPUs (AMD EPYC, Intel Xeon)."]}